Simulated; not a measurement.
{"series": "Thermal ALD from MoH2Cp2 and SiH4 and then H2", "what_changes": "the film or its face", "about": "These values are gathered from the members' own records, and the series may have further members that aren't given here. A pair of members is compared in the methods that have both. The methods disagree on it if two put it in opposite orders, each by more than any stated margin, and it's otherwise too close to tell if one is within that margin. Signs are counted likewise. A percentage is null where the mean size is within the margin. Agreement between methods doesn't show that they're right.", "quantities": [{"quantity": "the lowest temperature at which the film grows, limited or not, in K", "methods_and_checks": ["Our own mean-field simulations of thermal ALD on one face of the film, every 25 °C from 50 to 650 °C, with rate constants from plane-wave DFT: rev-vdW-DF2's structures and vibrations, and each functional's single points. Doses are 10 Pa of the precursor for 2 s and 100 Pa of each co-reactant for 10 s. optB88-vdW is close kin to rev-vdW-DF2, and RPBE has no dispersion, which can give a molecule a false barrier to landing. The model has only the film's own surface and buries free carbon only where a quantity says so, so it can miss the decomposition that ends a real window. It assumes that by-products never return, so that an uphill cycle can run, that a dose of Si or B limits itself, and that just one layer of a compound film can react in a cycle, and mixes freely. It also assumes that H and a co-reactant's own species don't crowd the precursor's, though in DFT's layers they do. Many windows rest on that, so a note gives rev-vdW-DF2's value with shared crowding where it differs. Each cycle has its own list of steps, whose choice can change a carbon-bearing precursor's growth hundreds of times, and decide whether there is any. A full layer can jam, since a step's products need their whole size in it, which can give a false lack of growth. Growth can be very sensitive to those sizes: making one residue 7% smaller cut one cycle's a hundredfold, and giving fragments that differ only in H their own sizes, in place of one, moved some onsets by over 200 K, in several functionals alike. Growth counts as the film's where it's near its composition, the precursor doesn't go on depositing with its residues, and no one foreign solid stays favoured, with over one atom a nm² of its foreign elements on the face, through all the doses (in unlimited growth, the precursor's) of the last cycle, or of most of the last ones where they swing. One usually is after some dose, so a real film may be impure. Growth doesn't count as self-limited where a longer dose of the precursor, or of a co-reactant with Al or Zn, was found to raise the deposit steeply, to several layers. All four functionals put every checked deposition from a halide, a carbonyl or RuO4 too far uphill, by about half of its enthalpy's mean size, so a lack of growth, or etching, may be false even where they agree. This model missed our pass mark against published processes (70% of each outcome right, and temperatures within 50 K, better than guessing their median and 75% in order). So did an earlier version, whose cases guided its changes. It ran at its own doses, on flat faces, and is fitted to no case, but wasn't built blind to any. Growth counted, self-limited or not, at any temperature that the paper tried, unless one foreign solid stayed favoured. The figures are rev-vdW-DF2's. Its new cases are too few for a pass. Of 6 processes that grew the metal, it grew it in 3, but all of those are just old cases with one more dose. In 6 that grew an oxide or a nitride, it grew no metal, but nothing else either. For 7 precursors, its temperatures of decomposition were a mean 219 K from the published ones (42% of the absolute temperature; +162 K with its sign), or 120 K (23%; +40 K) if their carbon can become graphite, against 85 K for guessing their median. Many of the published ones are only upper bounds, and one is disputed. On the old cases, which are no test of the changes, it grew the metal in 19 of the 24 that did (RPBE in 4, and rev-vdW-DF2 in 2 if every adsorbate crowds every other), and wrongly in 3 of the 11 that didn't. It was off by 78 K (16%; +58 K) in 18 lowest reported temperatures of growth, against 47 K for guessing, and by 267 K (50%; +255 K) in 8 of decomposition, or 126 K (24%; +37 K) with graphite, against 86 K. Temperatures outside 50 to 650 °C count as those ends, and without graphite 9 of the 15 precursors didn't decompose below 650 °C. Most of the processes that grew the metal burn the ligands of Ru, Rh or Ir, and none confirms the model's growth from a chloride, or of a silicide or an aluminide. The model also missed our pass mark on published processes for Co, Cu, Ni, Pt, W and four nitrides, with no silicide or aluminide among them. They were listed beforehand, but the model was then changed after runs on closely related cycles, and a few weren't calculated. In rev-vdW-DF2 it grew the metal in 13 of 15 that did (7 if every adsorbate crowds every other, and 4 in RPBE), though two of those were only a Cu precursor's own decomposition. The count stayed at 13 until more of nitrogen's steps were added, which made it 14, but that came after these results had been seen, so the gain is no test. It grew the metal in just 2 of 12 more that had been set aside as poorer tests. It grew a conducting nitride in 2 of 10 that did, and only from 450 °C. Of 28 that gave an oxide, another nitride or nothing, it wrongly grew the conductor in 11 (4 with that crowding), and nothing in 14. With O₂ or O₃ as the only co-reactant, all 12 processes of Co, Cu, Ni and W really gave oxides, but it gave the metal in 7. It was off by a mean 122 K (23% of the absolute temperature; +89 K with its sign) in 11 lowest reported temperatures of growth, most of all on the nitrides, against 79 K for guessing their median. In 11 temperatures of decomposition, many only bounds and none on Cu or Ni, it was off by 264 K (51%; +264 K), or 135 K (26%; +84 K) with graphite, against 66 K. Those figures count as 650 °C the 2 that didn't grow below that, and the 7 that didn't decompose (1 with graphite)."], "members": [{"member": "Mo₃Si(110)", "note": "None up to 923 K in rev-vdW-DF2, r²SCAN+rVV10, optB88-vdW and RPBE. Any metal from the precursor by itself grows at this compound face's rates, though it would soon cover the face, so such growth may be false. The precursor's carbon has no sink in the model's main runs, so any that stays shuts the face, and limits the growth by assumption. A lack of deposition by the precursor alone, or a window's upper end, is therefore no sign that it's stable. In the other limit, if its carbon can also become graphite with no barrier, which may be too easy, the precursor alone first goes on depositing at 500 °C in rev-vdW-DF2. Only bare C atoms and chains become graphite, so any other fragments can jam the face, and delay that by over 100 K."}, {"member": "Mo₅Si₃(110)", "note": "None up to 923 K in rev-vdW-DF2, r²SCAN+rVV10, optB88-vdW and RPBE. The precursor's carbon has no sink in the model's main runs, so any that stays shuts the face, and limits the growth by assumption. A lack of deposition by the precursor alone, or a window's upper end, is therefore no sign that it's stable. In the other limit, if its carbon can also become graphite with no barrier, which may be too easy, the precursor alone first goes on depositing at 625 °C in rev-vdW-DF2. Only bare C atoms and chains become graphite, so any other fragments can jam the face, and delay that by over 100 K."}, {"member": "hexagonal MoSi₂(10-11)", "note": "None up to 923 K in RPBE. With shared crowding, none. The cycles already deposit from 673 K in rev-vdW-DF2 (solid SiC), 723 K in r²SCAN+rVV10 (solid SiC) and 673 K in optB88-vdW (solid SiC), and only the favouring of that solid keeps this from counting. How much of it would form wasn't calculated. Any metal from the precursor by itself grows at this compound face's rates, though it would soon cover the face, so such growth may be false. The precursor's carbon has no sink in the model's main runs, so any that stays shuts the face, and limits the growth by assumption. A lack of deposition by the precursor alone, or a window's upper end, is therefore no sign that it's stable. In the other limit, if its carbon can also become graphite with no barrier, which may be too easy, the precursor alone first goes on depositing at 450 °C in rev-vdW-DF2. Only bare C atoms and chains become graphite, so any other fragments can jam the face, and delay that by over 100 K.", "rev-vdW-DF2": 748.0, "optB88-vdW": 698.0}, {"member": "tetragonal MoSi₂(110)", "note": "None up to 923 K in rev-vdW-DF2, r²SCAN+rVV10 and optB88-vdW. How much of it would form wasn't calculated. As the precursor lands, a ligand already lets go of much of its hold on the metal, so its binding includes that, and its first barriers aren't those of the whole molecule. Whether a search finds such a form is partly chance, and can make similar precursors' binding differ by over 2 eV. The precursor's carbon has no sink in the model's main runs, so any that stays shuts the face, and limits the growth by assumption. A lack of deposition by the precursor alone, or a window's upper end, is therefore no sign that it's stable. In the other limit, if its carbon can also become graphite with no barrier, which may be too easy, the precursor alone first goes on depositing at 575 °C in rev-vdW-DF2. Only bare C atoms and chains become graphite, so any other fragments can jam the face, and delay that by over 100 K.", "RPBE": 873.0}, {"member": "tetragonal MoSi₂(112)", "note": "None up to 923 K in rev-vdW-DF2, r²SCAN+rVV10, optB88-vdW and RPBE. The cycles already deposit from 898 K in rev-vdW-DF2 (solid SiC) and 848 K in optB88-vdW (solid SiC), and only the favouring of that solid keeps this from counting. How much of it would form wasn't calculated. Any metal from the precursor by itself grows at this compound face's rates, though it would soon cover the face, so such growth may be false. The precursor's carbon has no sink in the model's main runs, so any that stays shuts the face, and limits the growth by assumption. A lack of deposition by the precursor alone, or a window's upper end, is therefore no sign that it's stable. In the other limit, if its carbon can also become graphite with no barrier, which may be too easy, the precursor alone still stops up to 650 °C in rev-vdW-DF2. Other residues, or fragments that don't reach bare C, can still shut the face, so that is no sign of stability either. Near or below the simulated amounts of Si*, DFT's layers rebuild the face or react, so their saturation is unsure, and a real face may go on reacting."}]}, {"quantity": "the lowest temperature at which the precursor by itself goes on depositing its metal, or a carbide, nitride, oxide or phosphide of it, in K", "methods_and_checks": ["Our own mean-field simulations of thermal ALD on one face of the film, every 25 °C from 50 to 650 °C, with rate constants from plane-wave DFT: rev-vdW-DF2's structures and vibrations, and each functional's single points. Doses are 10 Pa of the precursor for 2 s and 100 Pa of each co-reactant for 10 s. optB88-vdW is close kin to rev-vdW-DF2, and RPBE has no dispersion, which can give a molecule a false barrier to landing. The model has only the film's own surface and buries free carbon only where a quantity says so, so it can miss the decomposition that ends a real window. It assumes that by-products never return, so that an uphill cycle can run, that a dose of Si or B limits itself, and that just one layer of a compound film can react in a cycle, and mixes freely. It also assumes that H and a co-reactant's own species don't crowd the precursor's, though in DFT's layers they do. Many windows rest on that, so a note gives rev-vdW-DF2's value with shared crowding where it differs. Each cycle has its own list of steps, whose choice can change a carbon-bearing precursor's growth hundreds of times, and decide whether there is any. A full layer can jam, since a step's products need their whole size in it, which can give a false lack of growth. Growth can be very sensitive to those sizes: making one residue 7% smaller cut one cycle's a hundredfold, and giving fragments that differ only in H their own sizes, in place of one, moved some onsets by over 200 K, in several functionals alike. Growth counts as the film's where it's near its composition, the precursor doesn't go on depositing with its residues, and no one foreign solid stays favoured, with over one atom a nm² of its foreign elements on the face, through all the doses (in unlimited growth, the precursor's) of the last cycle, or of most of the last ones where they swing. One usually is after some dose, so a real film may be impure. Growth doesn't count as self-limited where a longer dose of the precursor, or of a co-reactant with Al or Zn, was found to raise the deposit steeply, to several layers. All four functionals put every checked deposition from a halide, a carbonyl or RuO4 too far uphill, by about half of its enthalpy's mean size, so a lack of growth, or etching, may be false even where they agree. This model missed our pass mark against published processes (70% of each outcome right, and temperatures within 50 K, better than guessing their median and 75% in order). So did an earlier version, whose cases guided its changes. It ran at its own doses, on flat faces, and is fitted to no case, but wasn't built blind to any. Growth counted, self-limited or not, at any temperature that the paper tried, unless one foreign solid stayed favoured. The figures are rev-vdW-DF2's. Its new cases are too few for a pass. Of 6 processes that grew the metal, it grew it in 3, but all of those are just old cases with one more dose. In 6 that grew an oxide or a nitride, it grew no metal, but nothing else either. For 7 precursors, its temperatures of decomposition were a mean 219 K from the published ones (42% of the absolute temperature; +162 K with its sign), or 120 K (23%; +40 K) if their carbon can become graphite, against 85 K for guessing their median. Many of the published ones are only upper bounds, and one is disputed. On the old cases, which are no test of the changes, it grew the metal in 19 of the 24 that did (RPBE in 4, and rev-vdW-DF2 in 2 if every adsorbate crowds every other), and wrongly in 3 of the 11 that didn't. It was off by 78 K (16%; +58 K) in 18 lowest reported temperatures of growth, against 47 K for guessing, and by 267 K (50%; +255 K) in 8 of decomposition, or 126 K (24%; +37 K) with graphite, against 86 K. Temperatures outside 50 to 650 °C count as those ends, and without graphite 9 of the 15 precursors didn't decompose below 650 °C. Most of the processes that grew the metal burn the ligands of Ru, Rh or Ir, and none confirms the model's growth from a chloride, or of a silicide or an aluminide. The model also missed our pass mark on published processes for Co, Cu, Ni, Pt, W and four nitrides, with no silicide or aluminide among them. They were listed beforehand, but the model was then changed after runs on closely related cycles, and a few weren't calculated. In rev-vdW-DF2 it grew the metal in 13 of 15 that did (7 if every adsorbate crowds every other, and 4 in RPBE), though two of those were only a Cu precursor's own decomposition. The count stayed at 13 until more of nitrogen's steps were added, which made it 14, but that came after these results had been seen, so the gain is no test. It grew the metal in just 2 of 12 more that had been set aside as poorer tests. It grew a conducting nitride in 2 of 10 that did, and only from 450 °C. Of 28 that gave an oxide, another nitride or nothing, it wrongly grew the conductor in 11 (4 with that crowding), and nothing in 14. With O₂ or O₃ as the only co-reactant, all 12 processes of Co, Cu, Ni and W really gave oxides, but it gave the metal in 7. It was off by a mean 122 K (23% of the absolute temperature; +89 K with its sign) in 11 lowest reported temperatures of growth, most of all on the nitrides, against 79 K for guessing their median. In 11 temperatures of decomposition, many only bounds and none on Cu or Ni, it was off by 264 K (51%; +264 K), or 135 K (26%; +84 K) with graphite, against 66 K. Those figures count as 650 °C the 2 that didn't grow below that, and the 7 that didn't decompose (1 with graphite)."], "members": [{"member": "Mo₃Si(110)", "note": "No temperature can be given in rev-vdW-DF2, r²SCAN+rVV10 and RPBE. With shared crowding, 773 K. Any metal from the precursor by itself grows at this compound face's rates, though it would soon cover the face, so such growth may be false. The precursor's carbon has no sink in the model's main runs, so any that stays shuts the face, and limits the growth by assumption. A lack of deposition by the precursor alone, or a window's upper end, is therefore no sign that it's stable. In the other limit, if its carbon can also become graphite with no barrier, which may be too easy, the precursor alone first goes on depositing at 500 °C in rev-vdW-DF2. Only bare C atoms and chains become graphite, so any other fragments can jam the face, and delay that by over 100 K.", "optB88-vdW": 873.0}, {"member": "Mo₅Si₃(110)", "note": "No temperature can be given in rev-vdW-DF2, r²SCAN+rVV10, optB88-vdW and RPBE. The precursor's carbon has no sink in the model's main runs, so any that stays shuts the face, and limits the growth by assumption. A lack of deposition by the precursor alone, or a window's upper end, is therefore no sign that it's stable. In the other limit, if its carbon can also become graphite with no barrier, which may be too easy, the precursor alone first goes on depositing at 625 °C in rev-vdW-DF2. Only bare C atoms and chains become graphite, so any other fragments can jam the face, and delay that by over 100 K."}, {"member": "hexagonal MoSi₂(10-11)", "note": "No temperature can be given in r²SCAN+rVV10 and RPBE. With shared crowding, 748 K. Any metal from the precursor by itself grows at this compound face's rates, though it would soon cover the face, so such growth may be false. The precursor's carbon has no sink in the model's main runs, so any that stays shuts the face, and limits the growth by assumption. A lack of deposition by the precursor alone, or a window's upper end, is therefore no sign that it's stable. In the other limit, if its carbon can also become graphite with no barrier, which may be too easy, the precursor alone first goes on depositing at 450 °C in rev-vdW-DF2. Only bare C atoms and chains become graphite, so any other fragments can jam the face, and delay that by over 100 K."}, {"member": "tetragonal MoSi₂(110)", "note": "No temperature can be given in rev-vdW-DF2, r²SCAN+rVV10, optB88-vdW and RPBE. As the precursor lands, a ligand already lets go of much of its hold on the metal, so its binding includes that, and its first barriers aren't those of the whole molecule. Whether a search finds such a form is partly chance, and can make similar precursors' binding differ by over 2 eV. The precursor's carbon has no sink in the model's main runs, so any that stays shuts the face, and limits the growth by assumption. A lack of deposition by the precursor alone, or a window's upper end, is therefore no sign that it's stable. In the other limit, if its carbon can also become graphite with no barrier, which may be too easy, the precursor alone first goes on depositing at 575 °C in rev-vdW-DF2. Only bare C atoms and chains become graphite, so any other fragments can jam the face, and delay that by over 100 K."}, {"member": "tetragonal MoSi₂(112)", "note": "No temperature can be given in rev-vdW-DF2, r²SCAN+rVV10 and RPBE. Any metal from the precursor by itself grows at this compound face's rates, though it would soon cover the face, so such growth may be false. The precursor's carbon has no sink in the model's main runs, so any that stays shuts the face, and limits the growth by assumption. A lack of deposition by the precursor alone, or a window's upper end, is therefore no sign that it's stable. In the other limit, if its carbon can also become graphite with no barrier, which may be too easy, the precursor alone still stops up to 650 °C in rev-vdW-DF2. Other residues, or fragments that don't reach bare C, can still shut the face, so that is no sign of stability either.", "optB88-vdW": 898.0}]}, {"quantity": "the lowest temperature at which one dose of the precursor by itself leaves a C atom a nm² in broken ligands, in K", "methods_and_checks": ["Our own mean-field simulations of thermal ALD on one face of the film, every 25 °C from 50 to 650 °C, with rate constants from plane-wave DFT: rev-vdW-DF2's structures and vibrations, and each functional's single points. Doses are 10 Pa of the precursor for 2 s and 100 Pa of each co-reactant for 10 s. optB88-vdW is close kin to rev-vdW-DF2, and RPBE has no dispersion, which can give a molecule a false barrier to landing. The model has only the film's own surface and buries free carbon only where a quantity says so, so it can miss the decomposition that ends a real window. It assumes that by-products never return, so that an uphill cycle can run, that a dose of Si or B limits itself, and that just one layer of a compound film can react in a cycle, and mixes freely. It also assumes that H and a co-reactant's own species don't crowd the precursor's, though in DFT's layers they do. Many windows rest on that, so a note gives rev-vdW-DF2's value with shared crowding where it differs. Each cycle has its own list of steps, whose choice can change a carbon-bearing precursor's growth hundreds of times, and decide whether there is any. A full layer can jam, since a step's products need their whole size in it, which can give a false lack of growth. Growth can be very sensitive to those sizes: making one residue 7% smaller cut one cycle's a hundredfold, and giving fragments that differ only in H their own sizes, in place of one, moved some onsets by over 200 K, in several functionals alike. Growth counts as the film's where it's near its composition, the precursor doesn't go on depositing with its residues, and no one foreign solid stays favoured, with over one atom a nm² of its foreign elements on the face, through all the doses (in unlimited growth, the precursor's) of the last cycle, or of most of the last ones where they swing. One usually is after some dose, so a real film may be impure. Growth doesn't count as self-limited where a longer dose of the precursor, or of a co-reactant with Al or Zn, was found to raise the deposit steeply, to several layers. All four functionals put every checked deposition from a halide, a carbonyl or RuO4 too far uphill, by about half of its enthalpy's mean size, so a lack of growth, or etching, may be false even where they agree. This model missed our pass mark against published processes (70% of each outcome right, and temperatures within 50 K, better than guessing their median and 75% in order). So did an earlier version, whose cases guided its changes. It ran at its own doses, on flat faces, and is fitted to no case, but wasn't built blind to any. Growth counted, self-limited or not, at any temperature that the paper tried, unless one foreign solid stayed favoured. The figures are rev-vdW-DF2's. Its new cases are too few for a pass. Of 6 processes that grew the metal, it grew it in 3, but all of those are just old cases with one more dose. In 6 that grew an oxide or a nitride, it grew no metal, but nothing else either. For 7 precursors, its temperatures of decomposition were a mean 219 K from the published ones (42% of the absolute temperature; +162 K with its sign), or 120 K (23%; +40 K) if their carbon can become graphite, against 85 K for guessing their median. Many of the published ones are only upper bounds, and one is disputed. On the old cases, which are no test of the changes, it grew the metal in 19 of the 24 that did (RPBE in 4, and rev-vdW-DF2 in 2 if every adsorbate crowds every other), and wrongly in 3 of the 11 that didn't. It was off by 78 K (16%; +58 K) in 18 lowest reported temperatures of growth, against 47 K for guessing, and by 267 K (50%; +255 K) in 8 of decomposition, or 126 K (24%; +37 K) with graphite, against 86 K. Temperatures outside 50 to 650 °C count as those ends, and without graphite 9 of the 15 precursors didn't decompose below 650 °C. Most of the processes that grew the metal burn the ligands of Ru, Rh or Ir, and none confirms the model's growth from a chloride, or of a silicide or an aluminide. The model also missed our pass mark on published processes for Co, Cu, Ni, Pt, W and four nitrides, with no silicide or aluminide among them. They were listed beforehand, but the model was then changed after runs on closely related cycles, and a few weren't calculated. In rev-vdW-DF2 it grew the metal in 13 of 15 that did (7 if every adsorbate crowds every other, and 4 in RPBE), though two of those were only a Cu precursor's own decomposition. The count stayed at 13 until more of nitrogen's steps were added, which made it 14, but that came after these results had been seen, so the gain is no test. It grew the metal in just 2 of 12 more that had been set aside as poorer tests. It grew a conducting nitride in 2 of 10 that did, and only from 450 °C. Of 28 that gave an oxide, another nitride or nothing, it wrongly grew the conductor in 11 (4 with that crowding), and nothing in 14. With O₂ or O₃ as the only co-reactant, all 12 processes of Co, Cu, Ni and W really gave oxides, but it gave the metal in 7. It was off by a mean 122 K (23% of the absolute temperature; +89 K with its sign) in 11 lowest reported temperatures of growth, most of all on the nitrides, against 79 K for guessing their median. In 11 temperatures of decomposition, many only bounds and none on Cu or Ni, it was off by 264 K (51%; +264 K), or 135 K (26%; +84 K) with graphite, against 66 K. Those figures count as 650 °C the 2 that didn't grow below that, and the 7 that didn't decompose (1 with graphite)."], "members": [{"member": "Mo₃Si(110)", "note": "Perhaps lower in rev-vdW-DF2, r²SCAN+rVV10 and optB88-vdW. Any metal from the precursor by itself grows at this compound face's rates, though it would soon cover the face, so such growth may be false. The precursor's carbon has no sink in the model's main runs, so any that stays shuts the face, and limits the growth by assumption. A lack of deposition by the precursor alone, or a window's upper end, is therefore no sign that it's stable. In the other limit, if its carbon can also become graphite with no barrier, which may be too easy, the precursor alone first goes on depositing at 500 °C in rev-vdW-DF2. Only bare C atoms and chains become graphite, so any other fragments can jam the face, and delay that by over 100 K.", "rev-vdW-DF2": 323.0, "r²SCAN+rVV10": 323.0, "optB88-vdW": 323.0, "RPBE": 923.0}, {"member": "Mo₅Si₃(110)", "note": "Perhaps lower in rev-vdW-DF2, r²SCAN+rVV10 and optB88-vdW. The precursor's carbon has no sink in the model's main runs, so any that stays shuts the face, and limits the growth by assumption. A lack of deposition by the precursor alone, or a window's upper end, is therefore no sign that it's stable. In the other limit, if its carbon can also become graphite with no barrier, which may be too easy, the precursor alone first goes on depositing at 625 °C in rev-vdW-DF2. Only bare C atoms and chains become graphite, so any other fragments can jam the face, and delay that by over 100 K.", "rev-vdW-DF2": 323.0, "r²SCAN+rVV10": 323.0, "optB88-vdW": 323.0, "RPBE": 773.0}, {"member": "hexagonal MoSi₂(10-11)", "note": "None up to 923 K in RPBE. Perhaps lower in rev-vdW-DF2, r²SCAN+rVV10 and optB88-vdW. With shared crowding, 448 K. Any metal from the precursor by itself grows at this compound face's rates, though it would soon cover the face, so such growth may be false. The precursor's carbon has no sink in the model's main runs, so any that stays shuts the face, and limits the growth by assumption. A lack of deposition by the precursor alone, or a window's upper end, is therefore no sign that it's stable. In the other limit, if its carbon can also become graphite with no barrier, which may be too easy, the precursor alone first goes on depositing at 450 °C in rev-vdW-DF2. Only bare C atoms and chains become graphite, so any other fragments can jam the face, and delay that by over 100 K.", "rev-vdW-DF2": 323.0, "r²SCAN+rVV10": 323.0, "optB88-vdW": 323.0}, {"member": "tetragonal MoSi₂(110)", "note": "Perhaps lower in rev-vdW-DF2, r²SCAN+rVV10, optB88-vdW and RPBE. As the precursor lands, a ligand already lets go of much of its hold on the metal, so its binding includes that, and its first barriers aren't those of the whole molecule. Whether a search finds such a form is partly chance, and can make similar precursors' binding differ by over 2 eV. The precursor's carbon has no sink in the model's main runs, so any that stays shuts the face, and limits the growth by assumption. A lack of deposition by the precursor alone, or a window's upper end, is therefore no sign that it's stable. In the other limit, if its carbon can also become graphite with no barrier, which may be too easy, the precursor alone first goes on depositing at 575 °C in rev-vdW-DF2. Only bare C atoms and chains become graphite, so any other fragments can jam the face, and delay that by over 100 K.", "rev-vdW-DF2": 323.0, "r²SCAN+rVV10": 323.0, "optB88-vdW": 323.0, "RPBE": 323.0}, {"member": "tetragonal MoSi₂(112)", "note": "None up to 923 K in RPBE. Perhaps lower in rev-vdW-DF2, r²SCAN+rVV10 and optB88-vdW. With shared crowding, 673 K. Any metal from the precursor by itself grows at this compound face's rates, though it would soon cover the face, so such growth may be false. The precursor's carbon has no sink in the model's main runs, so any that stays shuts the face, and limits the growth by assumption. A lack of deposition by the precursor alone, or a window's upper end, is therefore no sign that it's stable. In the other limit, if its carbon can also become graphite with no barrier, which may be too easy, the precursor alone still stops up to 650 °C in rev-vdW-DF2. Other residues, or fragments that don't reach bare C, can still shut the face, so that is no sign of stability either.", "rev-vdW-DF2": 323.0, "r²SCAN+rVV10": 323.0, "optB88-vdW": 323.0}], "agreement": {"margin": 25.0, "all methods but RPBE": {"on_each_member's_sign": {"agree": 5, "disagree": 0}, "on_each_pair's_order": {"agree": 0, "disagree": 0, "too_close_to_tell": 10}}, "all methods": {"on_each_member's_sign": {"agree": 5, "disagree": 0}, "on_each_pair's_order": {"agree": 0, "disagree": 0, "too_close_to_tell": 10}}, "r²SCAN+rVV10 against rev-vdW-DF2": {"on_each_member's_sign": {"agree": 5, "disagree": 0}, "on_each_pair's_order": {"agree": 0, "disagree": 0, "too_close_to_tell": 10}, "mean_difference": 0.0, "mean_absolute_difference_as_percent_of_the_mean_size": 0.0, "mean_absolute_difference_in_changes_between_members_as_percent_of_their_mean_size": null}, "optB88-vdW against rev-vdW-DF2": {"on_each_member's_sign": {"agree": 5, "disagree": 0}, "on_each_pair's_order": {"agree": 0, "disagree": 0, "too_close_to_tell": 10}, "mean_difference": 0.0, "mean_absolute_difference_as_percent_of_the_mean_size": 0.0, "mean_absolute_difference_in_changes_between_members_as_percent_of_their_mean_size": null}, "RPBE against rev-vdW-DF2": {"on_each_member's_sign": {"agree": 3, "disagree": 0}, "on_each_pair's_order": {"agree": 0, "disagree": 0, "too_close_to_tell": 3}, "mean_difference": 350.0, "mean_absolute_difference_as_percent_of_the_mean_size": 108.4, "mean_absolute_difference_in_changes_between_members_as_percent_of_their_mean_size": null}}}, {"quantity": "the lowest temperature at which the precursor by itself goes on depositing if its carbon can also become graphite with no barrier, in K", "methods_and_checks": ["Our own mean-field simulations of thermal ALD on one face of the film, every 25 °C from 50 to 650 °C, with rate constants from plane-wave DFT: rev-vdW-DF2's structures and vibrations, and each functional's single points. Doses are 10 Pa of the precursor for 2 s and 100 Pa of each co-reactant for 10 s. optB88-vdW is close kin to rev-vdW-DF2, and RPBE has no dispersion, which can give a molecule a false barrier to landing. The model has only the film's own surface and buries free carbon only where a quantity says so, so it can miss the decomposition that ends a real window. It assumes that by-products never return, so that an uphill cycle can run, that a dose of Si or B limits itself, and that just one layer of a compound film can react in a cycle, and mixes freely. It also assumes that H and a co-reactant's own species don't crowd the precursor's, though in DFT's layers they do. Many windows rest on that, so a note gives rev-vdW-DF2's value with shared crowding where it differs. Each cycle has its own list of steps, whose choice can change a carbon-bearing precursor's growth hundreds of times, and decide whether there is any. A full layer can jam, since a step's products need their whole size in it, which can give a false lack of growth. Growth can be very sensitive to those sizes: making one residue 7% smaller cut one cycle's a hundredfold, and giving fragments that differ only in H their own sizes, in place of one, moved some onsets by over 200 K, in several functionals alike. Growth counts as the film's where it's near its composition, the precursor doesn't go on depositing with its residues, and no one foreign solid stays favoured, with over one atom a nm² of its foreign elements on the face, through all the doses (in unlimited growth, the precursor's) of the last cycle, or of most of the last ones where they swing. One usually is after some dose, so a real film may be impure. Growth doesn't count as self-limited where a longer dose of the precursor, or of a co-reactant with Al or Zn, was found to raise the deposit steeply, to several layers. All four functionals put every checked deposition from a halide, a carbonyl or RuO4 too far uphill, by about half of its enthalpy's mean size, so a lack of growth, or etching, may be false even where they agree. This model missed our pass mark against published processes (70% of each outcome right, and temperatures within 50 K, better than guessing their median and 75% in order). So did an earlier version, whose cases guided its changes. It ran at its own doses, on flat faces, and is fitted to no case, but wasn't built blind to any. Growth counted, self-limited or not, at any temperature that the paper tried, unless one foreign solid stayed favoured. The figures are rev-vdW-DF2's. Its new cases are too few for a pass. Of 6 processes that grew the metal, it grew it in 3, but all of those are just old cases with one more dose. In 6 that grew an oxide or a nitride, it grew no metal, but nothing else either. For 7 precursors, its temperatures of decomposition were a mean 219 K from the published ones (42% of the absolute temperature; +162 K with its sign), or 120 K (23%; +40 K) if their carbon can become graphite, against 85 K for guessing their median. Many of the published ones are only upper bounds, and one is disputed. On the old cases, which are no test of the changes, it grew the metal in 19 of the 24 that did (RPBE in 4, and rev-vdW-DF2 in 2 if every adsorbate crowds every other), and wrongly in 3 of the 11 that didn't. It was off by 78 K (16%; +58 K) in 18 lowest reported temperatures of growth, against 47 K for guessing, and by 267 K (50%; +255 K) in 8 of decomposition, or 126 K (24%; +37 K) with graphite, against 86 K. Temperatures outside 50 to 650 °C count as those ends, and without graphite 9 of the 15 precursors didn't decompose below 650 °C. Most of the processes that grew the metal burn the ligands of Ru, Rh or Ir, and none confirms the model's growth from a chloride, or of a silicide or an aluminide. The model also missed our pass mark on published processes for Co, Cu, Ni, Pt, W and four nitrides, with no silicide or aluminide among them. They were listed beforehand, but the model was then changed after runs on closely related cycles, and a few weren't calculated. In rev-vdW-DF2 it grew the metal in 13 of 15 that did (7 if every adsorbate crowds every other, and 4 in RPBE), though two of those were only a Cu precursor's own decomposition. The count stayed at 13 until more of nitrogen's steps were added, which made it 14, but that came after these results had been seen, so the gain is no test. It grew the metal in just 2 of 12 more that had been set aside as poorer tests. It grew a conducting nitride in 2 of 10 that did, and only from 450 °C. Of 28 that gave an oxide, another nitride or nothing, it wrongly grew the conductor in 11 (4 with that crowding), and nothing in 14. With O₂ or O₃ as the only co-reactant, all 12 processes of Co, Cu, Ni and W really gave oxides, but it gave the metal in 7. It was off by a mean 122 K (23% of the absolute temperature; +89 K with its sign) in 11 lowest reported temperatures of growth, most of all on the nitrides, against 79 K for guessing their median. In 11 temperatures of decomposition, many only bounds and none on Cu or Ni, it was off by 264 K (51%; +264 K), or 135 K (26%; +84 K) with graphite, against 66 K. Those figures count as 650 °C the 2 that didn't grow below that, and the 7 that didn't decompose (1 with graphite)."], "members": [{"member": "Mo₃Si(110)", "note": "Any metal from the precursor by itself grows at this compound face's rates, though it would soon cover the face, so such growth may be false. The precursor's carbon has no sink in the model's main runs, so any that stays shuts the face, and limits the growth by assumption. A lack of deposition by the precursor alone, or a window's upper end, is therefore no sign that it's stable. In the other limit, if its carbon can also become graphite with no barrier, which may be too easy, the precursor alone first goes on depositing at 500 °C in rev-vdW-DF2. Only bare C atoms and chains become graphite, so any other fragments can jam the face, and delay that by over 100 K.", "rev-vdW-DF2": 773.0, "r²SCAN+rVV10": 848.0, "optB88-vdW": 748.0, "RPBE": 923.0}, {"member": "Mo₅Si₃(110)", "note": "No temperature can be given in r²SCAN+rVV10 and RPBE. The precursor's carbon has no sink in the model's main runs, so any that stays shuts the face, and limits the growth by assumption. A lack of deposition by the precursor alone, or a window's upper end, is therefore no sign that it's stable. In the other limit, if its carbon can also become graphite with no barrier, which may be too easy, the precursor alone first goes on depositing at 625 °C in rev-vdW-DF2. Only bare C atoms and chains become graphite, so any other fragments can jam the face, and delay that by over 100 K.", "rev-vdW-DF2": 898.0, "optB88-vdW": 848.0}, {"member": "hexagonal MoSi₂(10-11)", "note": "No temperature can be given in RPBE. Any metal from the precursor by itself grows at this compound face's rates, though it would soon cover the face, so such growth may be false. The precursor's carbon has no sink in the model's main runs, so any that stays shuts the face, and limits the growth by assumption. A lack of deposition by the precursor alone, or a window's upper end, is therefore no sign that it's stable. In the other limit, if its carbon can also become graphite with no barrier, which may be too easy, the precursor alone first goes on depositing at 450 °C in rev-vdW-DF2. Only bare C atoms and chains become graphite, so any other fragments can jam the face, and delay that by over 100 K.", "rev-vdW-DF2": 723.0, "optB88-vdW": 698.0}, {"member": "tetragonal MoSi₂(110)", "note": "No temperature can be given in r²SCAN+rVV10. As the precursor lands, a ligand already lets go of much of its hold on the metal, so its binding includes that, and its first barriers aren't those of the whole molecule. Whether a search finds such a form is partly chance, and can make similar precursors' binding differ by over 2 eV. The precursor's carbon has no sink in the model's main runs, so any that stays shuts the face, and limits the growth by assumption. A lack of deposition by the precursor alone, or a window's upper end, is therefore no sign that it's stable. In the other limit, if its carbon can also become graphite with no barrier, which may be too easy, the precursor alone first goes on depositing at 575 °C in rev-vdW-DF2. Only bare C atoms and chains become graphite, so any other fragments can jam the face, and delay that by over 100 K.", "rev-vdW-DF2": 848.0, "optB88-vdW": 873.0}, {"member": "tetragonal MoSi₂(112)", "note": "No temperature can be given in rev-vdW-DF2, r²SCAN+rVV10, optB88-vdW and RPBE. Any metal from the precursor by itself grows at this compound face's rates, though it would soon cover the face, so such growth may be false. The precursor's carbon has no sink in the model's main runs, so any that stays shuts the face, and limits the growth by assumption. A lack of deposition by the precursor alone, or a window's upper end, is therefore no sign that it's stable. In the other limit, if its carbon can also become graphite with no barrier, which may be too easy, the precursor alone still stops up to 650 °C in rev-vdW-DF2. Other residues, or fragments that don't reach bare C, can still shut the face, so that is no sign of stability either."}]}, {"quantity": "the width of the film's window of self-limited growth up to 400 °C, in K (25 for each temperature in it)", "methods_and_checks": ["Our own mean-field simulations of thermal ALD on one face of the film, every 25 °C from 50 to 650 °C, with rate constants from plane-wave DFT: rev-vdW-DF2's structures and vibrations, and each functional's single points. Doses are 10 Pa of the precursor for 2 s and 100 Pa of each co-reactant for 10 s. optB88-vdW is close kin to rev-vdW-DF2, and RPBE has no dispersion, which can give a molecule a false barrier to landing. The model has only the film's own surface and buries free carbon only where a quantity says so, so it can miss the decomposition that ends a real window. It assumes that by-products never return, so that an uphill cycle can run, that a dose of Si or B limits itself, and that just one layer of a compound film can react in a cycle, and mixes freely. It also assumes that H and a co-reactant's own species don't crowd the precursor's, though in DFT's layers they do. Many windows rest on that, so a note gives rev-vdW-DF2's value with shared crowding where it differs. Each cycle has its own list of steps, whose choice can change a carbon-bearing precursor's growth hundreds of times, and decide whether there is any. A full layer can jam, since a step's products need their whole size in it, which can give a false lack of growth. Growth can be very sensitive to those sizes: making one residue 7% smaller cut one cycle's a hundredfold, and giving fragments that differ only in H their own sizes, in place of one, moved some onsets by over 200 K, in several functionals alike. Growth counts as the film's where it's near its composition, the precursor doesn't go on depositing with its residues, and no one foreign solid stays favoured, with over one atom a nm² of its foreign elements on the face, through all the doses (in unlimited growth, the precursor's) of the last cycle, or of most of the last ones where they swing. One usually is after some dose, so a real film may be impure. Growth doesn't count as self-limited where a longer dose of the precursor, or of a co-reactant with Al or Zn, was found to raise the deposit steeply, to several layers. All four functionals put every checked deposition from a halide, a carbonyl or RuO4 too far uphill, by about half of its enthalpy's mean size, so a lack of growth, or etching, may be false even where they agree. This model missed our pass mark against published processes (70% of each outcome right, and temperatures within 50 K, better than guessing their median and 75% in order). So did an earlier version, whose cases guided its changes. It ran at its own doses, on flat faces, and is fitted to no case, but wasn't built blind to any. Growth counted, self-limited or not, at any temperature that the paper tried, unless one foreign solid stayed favoured. The figures are rev-vdW-DF2's. Its new cases are too few for a pass. Of 6 processes that grew the metal, it grew it in 3, but all of those are just old cases with one more dose. In 6 that grew an oxide or a nitride, it grew no metal, but nothing else either. For 7 precursors, its temperatures of decomposition were a mean 219 K from the published ones (42% of the absolute temperature; +162 K with its sign), or 120 K (23%; +40 K) if their carbon can become graphite, against 85 K for guessing their median. Many of the published ones are only upper bounds, and one is disputed. On the old cases, which are no test of the changes, it grew the metal in 19 of the 24 that did (RPBE in 4, and rev-vdW-DF2 in 2 if every adsorbate crowds every other), and wrongly in 3 of the 11 that didn't. It was off by 78 K (16%; +58 K) in 18 lowest reported temperatures of growth, against 47 K for guessing, and by 267 K (50%; +255 K) in 8 of decomposition, or 126 K (24%; +37 K) with graphite, against 86 K. Temperatures outside 50 to 650 °C count as those ends, and without graphite 9 of the 15 precursors didn't decompose below 650 °C. Most of the processes that grew the metal burn the ligands of Ru, Rh or Ir, and none confirms the model's growth from a chloride, or of a silicide or an aluminide. The model also missed our pass mark on published processes for Co, Cu, Ni, Pt, W and four nitrides, with no silicide or aluminide among them. They were listed beforehand, but the model was then changed after runs on closely related cycles, and a few weren't calculated. In rev-vdW-DF2 it grew the metal in 13 of 15 that did (7 if every adsorbate crowds every other, and 4 in RPBE), though two of those were only a Cu precursor's own decomposition. The count stayed at 13 until more of nitrogen's steps were added, which made it 14, but that came after these results had been seen, so the gain is no test. It grew the metal in just 2 of 12 more that had been set aside as poorer tests. It grew a conducting nitride in 2 of 10 that did, and only from 450 °C. Of 28 that gave an oxide, another nitride or nothing, it wrongly grew the conductor in 11 (4 with that crowding), and nothing in 14. With O₂ or O₃ as the only co-reactant, all 12 processes of Co, Cu, Ni and W really gave oxides, but it gave the metal in 7. It was off by a mean 122 K (23% of the absolute temperature; +89 K with its sign) in 11 lowest reported temperatures of growth, most of all on the nitrides, against 79 K for guessing their median. In 11 temperatures of decomposition, many only bounds and none on Cu or Ni, it was off by 264 K (51%; +264 K), or 135 K (26%; +84 K) with graphite, against 66 K. Those figures count as 650 °C the 2 that didn't grow below that, and the 7 that didn't decompose (1 with graphite)."], "members": [{"member": "Mo₃Si(110)", "note": "Any metal from the precursor by itself grows at this compound face's rates, though it would soon cover the face, so such growth may be false. The precursor's carbon has no sink in the model's main runs, so any that stays shuts the face, and limits the growth by assumption. A lack of deposition by the precursor alone, or a window's upper end, is therefore no sign that it's stable. In the other limit, if its carbon can also become graphite with no barrier, which may be too easy, the precursor alone first goes on depositing at 500 °C in rev-vdW-DF2. Only bare C atoms and chains become graphite, so any other fragments can jam the face, and delay that by over 100 K.", "rev-vdW-DF2": 0.0, "r²SCAN+rVV10": 0.0, "optB88-vdW": 0.0, "RPBE": 0.0}, {"member": "Mo₅Si₃(110)", "note": "The precursor's carbon has no sink in the model's main runs, so any that stays shuts the face, and limits the growth by assumption. A lack of deposition by the precursor alone, or a window's upper end, is therefore no sign that it's stable. In the other limit, if its carbon can also become graphite with no barrier, which may be too easy, the precursor alone first goes on depositing at 625 °C in rev-vdW-DF2. Only bare C atoms and chains become graphite, so any other fragments can jam the face, and delay that by over 100 K.", "rev-vdW-DF2": 0.0, "r²SCAN+rVV10": 0.0, "optB88-vdW": 0.0, "RPBE": 0.0}, {"member": "hexagonal MoSi₂(10-11)", "note": "Any metal from the precursor by itself grows at this compound face's rates, though it would soon cover the face, so such growth may be false. The precursor's carbon has no sink in the model's main runs, so any that stays shuts the face, and limits the growth by assumption. A lack of deposition by the precursor alone, or a window's upper end, is therefore no sign that it's stable. In the other limit, if its carbon can also become graphite with no barrier, which may be too easy, the precursor alone first goes on depositing at 450 °C in rev-vdW-DF2. Only bare C atoms and chains become graphite, so any other fragments can jam the face, and delay that by over 100 K.", "rev-vdW-DF2": 0.0, "r²SCAN+rVV10": 0.0, "optB88-vdW": 0.0, "RPBE": 0.0}, {"member": "tetragonal MoSi₂(110)", "note": "As the precursor lands, a ligand already lets go of much of its hold on the metal, so its binding includes that, and its first barriers aren't those of the whole molecule. Whether a search finds such a form is partly chance, and can make similar precursors' binding differ by over 2 eV. The precursor's carbon has no sink in the model's main runs, so any that stays shuts the face, and limits the growth by assumption. A lack of deposition by the precursor alone, or a window's upper end, is therefore no sign that it's stable. In the other limit, if its carbon can also become graphite with no barrier, which may be too easy, the precursor alone first goes on depositing at 575 °C in rev-vdW-DF2. Only bare C atoms and chains become graphite, so any other fragments can jam the face, and delay that by over 100 K.", "rev-vdW-DF2": 0.0, "r²SCAN+rVV10": 0.0, "optB88-vdW": 0.0, "RPBE": 0.0}, {"member": "tetragonal MoSi₂(112)", "note": "Any metal from the precursor by itself grows at this compound face's rates, though it would soon cover the face, so such growth may be false. The precursor's carbon has no sink in the model's main runs, so any that stays shuts the face, and limits the growth by assumption. A lack of deposition by the precursor alone, or a window's upper end, is therefore no sign that it's stable. In the other limit, if its carbon can also become graphite with no barrier, which may be too easy, the precursor alone still stops up to 650 °C in rev-vdW-DF2. Other residues, or fragments that don't reach bare C, can still shut the face, so that is no sign of stability either. Near or below the simulated amounts of Si*, DFT's layers rebuild the face or react, so their saturation is unsure, and a real face may go on reacting.", "rev-vdW-DF2": 0.0, "r²SCAN+rVV10": 0.0, "optB88-vdW": 0.0, "RPBE": 0.0}], "agreement": {"margin": 25.0, "all methods but RPBE": {"on_each_member's_sign": {"agree": 0, "disagree": 0, "too_close_to_tell": 5}, "on_each_pair's_order": {"agree": 0, "disagree": 0, "too_close_to_tell": 10}}, "all methods": {"on_each_member's_sign": {"agree": 0, "disagree": 0, "too_close_to_tell": 5}, "on_each_pair's_order": {"agree": 0, "disagree": 0, "too_close_to_tell": 10}}, "r²SCAN+rVV10 against rev-vdW-DF2": {"on_each_member's_sign": {"agree": 0, "disagree": 0, "too_close_to_tell": 5}, "on_each_pair's_order": {"agree": 0, "disagree": 0, "too_close_to_tell": 10}, "mean_difference": 0.0, "mean_absolute_difference_as_percent_of_the_mean_size": null, "mean_absolute_difference_in_changes_between_members_as_percent_of_their_mean_size": null}, "optB88-vdW against rev-vdW-DF2": {"on_each_member's_sign": {"agree": 0, "disagree": 0, "too_close_to_tell": 5}, "on_each_pair's_order": {"agree": 0, "disagree": 0, "too_close_to_tell": 10}, "mean_difference": 0.0, "mean_absolute_difference_as_percent_of_the_mean_size": null, "mean_absolute_difference_in_changes_between_members_as_percent_of_their_mean_size": null}, "RPBE against rev-vdW-DF2": {"on_each_member's_sign": {"agree": 0, "disagree": 0, "too_close_to_tell": 5}, "on_each_pair's_order": {"agree": 0, "disagree": 0, "too_close_to_tell": 10}, "mean_difference": 0.0, "mean_absolute_difference_as_percent_of_the_mean_size": null, "mean_absolute_difference_in_changes_between_members_as_percent_of_their_mean_size": null}}}]}